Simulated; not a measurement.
{"series": "Adsorption of OHx on fluorinated bixbyite Y₂O₃(111), with 9.3 F per nm²", "what_changes": "the number of H", "about": "These values are gathered from the members' own records, and the series may have further members that aren't given here. A pair of members is compared in the methods that have both. The methods disagree on it if two put it in opposite orders, each by more than any stated margin, and it's otherwise too close to tell if one is within that margin. Signs are counted likewise. A percentage is null where the mean size is within the margin. Agreement between methods doesn't show that they're right.", "quantities": [{"quantity": "adsorption energy, in eV", "methods_and_checks": ["Plane-wave PAW DFT, with one adsorbate in a periodic slab's cell. A learned potential proposed the poses, r²SCAN+rVV10 relaxed the best, and the other functionals took its lowest structure, which they relaxed again on metals and left as it was elsewhere, so another form may be lower in them. Each value is for the lowest structure found in which the adsorbate stays whole, counted from the clean slab and the free adsorbate, and is negative for binding. A member that reacted in every start, or in effect in its lowest structure, is missing. Reactions weren't searched for and no barrier was calculated, so a member with no remark on a lower product may be only metastable too. Members can also differ in their cell, as each one's coverage shows, and unlike surfaces in their slab's thickness and in how fully they're ended."], "members": [{"member": "O", "note": "0.5 per nm²; O bonded to the surface's Y at 2.32 Å; its class is unchecked against measurements", "r²SCAN+rVV10": -2.46, "rev-vdW-DF2": -2.72, "RPBE-D3": -2.23, "HSE06-D3": -2.23, "ωB97M-V": -2.36}, {"member": "OH", "note": "0.5 per nm²; O bonded to the surface's Y at 2.36 Å, hydrogen-bonded, with 2 Y–F bonds of the slab opened; this state may have a partly filled band, so its energy may depend more than usual on the coverage; its class is unchecked against measurements; its own record has a doubt", "rev-vdW-DF2": -1.83, "RPBE-D3": -1.46, "HSE06-D3": -0.77}, {"member": "H2O", "note": "0.5 per nm²; O bonded to the surface's Y at 2.46 Å, hydrogen-bonded; its class is unchecked against measurements", "r²SCAN+rVV10": -0.88, "rev-vdW-DF2": -0.77, "RPBE-D3": -0.72, "HSE06-D3": -0.82, "ωB97M-V": -0.87}]}]}